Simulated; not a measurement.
{"formula": "Y7GaS5", "space_group": "Cmcm", "property": "Bader charges", "method": {"name": "r²SCAN, with Bader's analysis of the density", "program": "our DFT code", "known_error": "In our tests on over 100 crystals, our DFT code's and VASP's mean charges of an element differed by 0.01 e in the median, and by about 0.3 e at most, in perchlorates, where our DFT code's match a calculation with all the electrons."}, "notes": ["Sites are numbered by element in the order of the structure's list, and are given only where an element's atoms differ by 0.05 e or more.", "A Bader charge is not an oxidation state: in a salt it's usually smaller, and in an alloy it also counts how the atoms share the space.", "Our own script averages the atoms' charges, and gives any maximum of the density on a bond between two like atoms of a non-metal or metalloid to those atoms.", "Electrons between the atoms, as in an electride, count as an atom's unless the density has a maximum there."], "values": {"mean_charges_e": {"Y": 1.58, "Ga": -2.3, "S": -1.72}, "charges_of_unlike_sites_e": {"Y1": 1.4, "Y2": 1.67, "Y3": 1.4, "Y4": 1.76, "S1": -1.64, "S2": -1.74, "S3": -1.74}, "mean_basin_volumes_Å3": {"Y": 17.1, "Ga": 38.4, "S": 27.0}, "electrons_outside_the_atoms_per_formula_unit": 0.13}, "structure": {"cell": {"a": 3.9, "b": 12.955, "c": 23.322}, "sites": [["Y", "4c", 0, 0.4738, 0.25], ["Y", "8f", 0, 0.0933, 0.612], ["Y", "8f", 0, 0.1826, 0.1763], ["Y", "8f", 0, 0.3619, 0.5361], ["Ga", "4c", 0, 0.8042, 0.25], ["S", "4a", 0, 0, 0], ["S", "8f", 0, 0.274, 0.0709], ["S", "8f", 0, 0.4534, 0.6405]], "relaxed_in": "r²SCAN", "starting_structure": "a guess, made by putting other elements into another crystal's structure, and relaxing or resizing it with learned potentials"}, "ground_state": {"method": "r²SCAN", "program": "our DFT code", "energy_above_hull_meV_per_atom": 3, "magnetic_order": "none"}, "notes_on_the_results": {"notes": ["The density has maxima away from the nuclei, whose 0.13 electrons per formula unit belong to no atom."]}, "run_times": {"this_property": ["Our DFT code, r²SCAN single point with Bader charges (26 atoms, 216 k-points): 41 s on 16 vCPUs (AMD EPYC)."]}}